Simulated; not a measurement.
{"formula": "Ti2Mo2Ni", "space_group": "I4/mmm", "property": "Bader charges", "method": {"name": "r²SCAN, with Bader's analysis of the density", "program": "our DFT code", "known_error": "In our tests on over 100 crystals, our DFT code's and VASP's mean charges of an element differed by 0.01 e in the median, and by about 0.3 e at most, in perchlorates, where our DFT code's match a calculation with all the electrons."}, "notes": ["A Bader charge is not an oxidation state: in a salt it's usually smaller, and in an alloy it also counts how the atoms share the space.", "Our own script averages the atoms' charges, and gives any maximum of the density on a bond between two like atoms of a non-metal or metalloid to those atoms.", "Electrons between the atoms, as in an electride, count as an atom's unless the density has a maximum there."], "structure": {"cell": {"a": 3.111, "c": 15.265}, "sites": [["Ti", "4e", 0, 0, 0.405], ["Mo", "4e", 0, 0, 0.2005], ["Ni", "2a", 0, 0, 0]], "relaxed_in": "r²SCAN", "starting_structure": "a guess, made by putting other elements into another crystal's structure, and relaxing or resizing it with learned potentials"}, "values": {"mean_charges_e": {"Ti": 1.24, "Mo": -0.56, "Ni": -1.36}, "mean_basin_volumes_Å3": {"Ti": 10.3, "Mo": 17.9, "Ni": 17.6}}, "ground_state": {"method": "r²SCAN", "program": "our DFT code", "energy_above_hull_meV_per_atom": 0, "magnetic_order": "none"}, "run_times": {"this_property": ["Our DFT code, r²SCAN single point with Bader charges (5 atoms, 1,152 k-points): 20 s on 4 vCPUs (AMD EPYC)."]}}